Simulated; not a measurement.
{"formula": "Ra2LuAg5S6", "space_group": "C2/m", "property": "Bader charges", "method": {"name": "r²SCAN, with Bader's analysis of the density", "program": "our DFT code", "known_error": "In our tests on over 100 crystals, our DFT code's and VASP's mean charges of an element differed by 0.01 e in the median, and by about 0.3 e at most, in perchlorates, where our DFT code's match a calculation with all the electrons."}, "notes": ["Sites are numbered by element in the order of the structure's list, and are given only where an element's atoms differ by 0.05 e or more.", "A Bader charge is not an oxidation state: in a salt it's usually smaller, and in an alloy it also counts how the atoms share the space.", "Our own script averages the atoms' charges, and gives any maximum of the density on a bond between two like atoms of a non-metal or metalloid to those atoms.", "The values leave out spin–orbit coupling.", "The remaining notes are on the crystal's structure and ground state.", "Nearly all the compounds of Ra from which the hull is built are copies of like elements' compounds, so a missing competing phase is likelier than usual.", "r²SCAN puts Cu's and Ag's filled d levels too high, so such a compound's gap is typically 0.6 to 1.1 eV too narrow, and can close."], "values": {"mean_charges_e": {"Ag": 0.34, "Ra": 1.52, "Lu": 2.01, "S": -1.12}, "charges_of_unlike_sites_e": {"Ag1": 0.28, "Ag2": 0.33, "Ag3": 0.38, "S1": -1.33, "S2": -0.92, "S3": -1.12}, "mean_basin_volumes_Å3": {"Ag": 19.9, "Ra": 29.5, "Lu": 14.4, "S": 26.5}}, "structure": {"cell": {"a": 14.102, "b": 4.214, "c": 11.22, "beta": 94.62}, "sites": [["Ag", "2a", 0, 0, 0], ["Ag", "4i", 0.0215, 0, 0.2504], ["Ag", "4i", 0.3612, 0, 0.0459], ["Ra", "4i", 0.2535, 0, 0.7058], ["Lu", "2d", 0, 0.5, 0.5], ["S", "4i", 0.1202, 0, 0.4545], ["S", "4i", 0.1588, 0, 0.0928], ["S", "4i", 0.4187, 0, 0.2709]], "relaxed_in": "r²SCAN", "starting_structure": "a guess, made by putting other elements into another crystal's structure, with its cell estimated from like compounds, by learned potentials and a fit to DFT's volumes"}, "ground_state": {"method": "r²SCAN", "program": "our DFT code", "energy_above_hull_meV_per_atom": 0, "magnetic_order": "none"}, "run_times": {"this_property": ["Our DFT code, r²SCAN single point with Bader charges (14 atoms, 120 k-points): 82 s on 4 vCPUs (Intel Xeon)."]}}